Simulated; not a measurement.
{"material": "Ia-3 Lu₂O₃(110) on F-43m GaSb(110)", "family": "junctions of semiconductors and insulators", "design": {"substrate": "GaSb", "film": "Lu2O3", "fit": 1}, "method": "One abrupt interface between two stoichiometric slabs in vacuum, at 0 K, with the film strained to the substrate. Indices are on the axes of each space group's standard setting. Each crystal was relaxed beforehand in r²SCAN+rVV10 in VASP. The learned potential PET-MAD ranked its faces and endings, and with D3 chose the arrangement, and but for magnetic metals and some other magnets set the film's thinning and inner displacements and each slab's far face, which DFT holds as they are. r²SCAN+rVV10 in our DFT code (PAW, 480 eV, dipole correction) relaxed up to 6 Å on each side of the interface, and the same atoms of each slab alone, for up to three pairs of endings. The values are those of the pair with the highest work of separation less the cost of its two cuts, which is the potential's less what the bare slabs gain in DFT. Band edges are those of the unstrained bulk crystals in HSE06, plus any spin–orbit shift from r²SCAN in VASP, lined up by the atoms' potentials in each slab's middle, and followed to the interface along any field there.", "check_against_measurements": {"summary": "The valence offsets were compared with published measurements on 103 pairs, whatever face was measured, and the conduction offsets on 40, many of them derived from measured gaps. They were 0.91 and 0.93 eV off (root mean square). Half of the valence offsets were within 0.38 eV, but 19 missed by over 1 eV, and the worst by 3.9 eV. Sorted afterwards, those with a face that is said to be made neutral by a partly filled plane, or with a warning of a field, did no better than predicting no change, and those with a gap of over 6 eV were about 1.2 eV off. The work and the dipole are unchecked. About a fifth of the library was added after this comparison: most of its magnets, ordered alloys and semimetals, every crystal of over 24 atoms, and those with Pr, Nd or a noble gas.", "properties": {"valence offset": {"bar": "missed, with a mean error in a change of 0.92 eV, against a bar of 0.35 and 1.76 for predicting no change", "least_change_taken_as_resolved": "0.95 eV"}, "conduction offset": {"bar": "missed, with a mean error in a change of 0.70 eV, against a bar of 0.35 and 1.42 for predicting no change", "least_change_taken_as_resolved": "0.95 eV"}}}, "warnings": ["The 4f electrons of Lu are held in the core, as for a trivalent atom, by pslibrary's PAW files with an added f projector that was set by agreement with VASP.", "Only those faces of Lu₂O₃ that have small cells were tried, so it may have one of lower energy.", "Nothing tests how far the two crystals would react in time, or whether this interface could be grown. Other faces, endings or oxygen contents can give very different values."], "caution": "Some of these results are doubtful; see the notes after them.", "substrate": {"formula": "GaSb", "space_group": "F-43m", "face": "(110)", "cells_in_the_ending": 1, "outer_planes_before_relaxing": "GaSb, GaSb at 2.2 Å", "on_the_relaxed_bare_face": "each element's outermost atom lies at a depth of 0.0 Å for Sb and 0.8 Å for Ga", "hse06_gap_eV": 0.61, "r2scan_rvv10_gap_without_spin_orbit_coupling_eV": 0.49, "spin_orbit_coupling_included": true, "bare_ionisation_energy_eV": 4.56, "bare_electron_affinity_eV": 3.95}, "film": {"formula": "Lu2O3", "space_group": "Ia-3", "face": "(110)", "cells_in_the_ending": 1, "outer_planes_before_relaxing": "Lu₃O₃, LuO₃ at 0.4 Å, LuO₃ at 1.8 Å, Lu₃O₂ at 2.2 Å", "on_the_relaxed_bare_face": "each element's outermost atom lies at a depth of 0.0 Å for O and 0.1 Å for Lu", "note": "The lattice lengths are the unstrained crystal's, and the bare levels the strained film's.", "hse06_gap_eV": 5.72, "r2scan_rvv10_gap_without_spin_orbit_coupling_eV": 4.64, "spin_orbit_coupling_included": true, "bare_ionisation_energy_eV": 6.09, "bare_electron_affinity_eV": 0.38}, "fit": "2 cells of Lu₂O₃(110) on 6 of GaSb(110), with [001] along [1-1-1], in 158.4 Å² and 332 atoms; the film is strained by +3.4% and +3.4% in the plane and −2.6% along its normal", "values": {"valence_offset_eV": -2.61, "conduction_offset_eV": 2.49, "work_of_separation_J_per_m2": 0.58, "shortest_distance_across_A": 1.88, "interface_dipole_eV": -1.08, "alignment": "straddling (type I), with the lower conduction edge in GaSb and the higher valence edge in GaSb"}, "standard_errors": {"work_of_separation_J_per_m2": 0.03, "valence_offset_eV": 0.24, "conduction_offset_eV": 0.24, "interface_dipole_eV": 0.15, "shortest_distance_across_A": 0.01}, "definitions": {"valence_offset_eV": "The film's valence edge less the substrate's.", "conduction_offset_eV": "The film's conduction edge less the substrate's.", "work_of_separation_J_per_m2": "The energy to part the interface into two relaxed slabs, with the film still strained.", "shortest_distance_across_A": "The shortest distance between an atom of the substrate and one of the film.", "interface_dipole_eV": "How far joining raises the film's levels against the substrate's, from where a common vacuum level puts them.", "standard_errors": "Rough allowances for tied endings, a field in a slab, charge in r²SCAN's bands or a semimetal's gap on the k-mesh. They aren't statistical, and leave out the method's own error."}, "search": ["the learned potential PET-MAD, with D3's dispersion, relaxed 64 placings of 2 pairs of endings, and has a work of separation of 0.61 J/m² for this one", "GaSb ends, before relaxing and in one cell of its face, in GaSb, GaSb at 2.2 Å", "Lu₂O₃ ends, before relaxing and in one cell of its face, in Lu₃O₃, LuO₃ at 0.4 Å, LuO₃ at 1.8 Å, Lu₃O₂ at 2.2 Å"], "other_endings": ["in the same DFT with Lu₂O₃ ending in LuO₃, Lu₃O₂ at 0.4 Å, O at 0.6 Å, Lu₃O₃ at 2.0 Å, which ranks 0.06 J/m² behind: valence offset −3.09 eV, conduction offset +2.01 eV, dipole −1.38 eV and work of separation 0.53 J/m², with a bare ionisation energy of 6.27 eV for Lu₂O₃ and O–Ga nearest across (its joined cell's furthest atom, of Ga, moved 0.78 Å)", "another pair of endings ties with the first, in this ranking or in the potential's alone, so its values could have come first"], "bonding": "shortest distance across 1.88 Å (O–Ga, the film's atom first); contacts within 1.17 times their covalent radii and 0.7 Å of both atoms' shortest: O–Ga 1.3 per nm² at 1.88–1.89 Å, Lu–Sb 5.1 per nm² at 3.10–3.53 Å, Lu–Ga 0.6 per nm² at 3.27 Å", "structure": {"cell_A": [[8.64, 6.11, 0.0], [-8.64, 12.219, 0.0], [0.0, 0.0, 56.0]], "symbols": "Ga Sb Ga Sb Ga Sb Ga Sb Ga Sb Ga Sb Ga Sb Ga Sb Ga Sb Ga Sb Ga Sb Ga Sb Ga Sb Ga Sb Ga Sb Ga Sb Ga Sb Ga Sb Ga Sb Ga Sb Ga Sb Ga Sb Ga Sb Ga Sb Ga Sb Ga Sb Ga Sb Ga Sb Ga Sb Ga Sb Ga Sb Ga Sb Ga Sb Ga Sb Ga Sb Ga Sb Ga Sb Ga Sb Ga Sb Ga Sb Ga Sb Ga Sb Ga Sb Ga Sb Ga Sb Ga Sb Ga Sb Ga Sb Ga Sb Ga Sb Ga Sb Ga Sb Ga Sb Ga Sb Ga Sb Ga Sb Ga Sb Ga Sb Ga Sb Ga Sb Ga Sb Ga Sb Ga Sb Ga Sb Ga Sb Ga Sb O Lu O O Lu Lu O O Lu O Lu O O O Lu Lu O O O Lu O Lu O O Lu Lu O O Lu O Lu O O O Lu Lu O O O Lu O Lu O O Lu Lu O O Lu O Lu O O O Lu Lu O O O Lu O Lu O O Lu Lu O O Lu O Lu O O O Lu Lu O O O Lu O Lu O O Lu Lu O O Lu O Lu O O O Lu Lu O O O Lu O Lu O O Lu Lu O O Lu O Lu O O O Lu Lu O O O Lu O Lu O O Lu Lu O O Lu O Lu O O O Lu Lu O O O Lu O Lu O O Lu Lu O O Lu O Lu O O O Lu Lu O O O Lu O Lu O O Lu Lu O O Lu O Lu O O O Lu Lu O O O Lu O Lu O O Lu Lu O O Lu O Lu O O O Lu Lu O O O Lu", "substrate_atoms": 132, "positions_from_the_learned_potential_A": [[-0.01, 6.57, 8.37], [-2.17, 7.85, 7.59], [-2.16, 9.14, 9.93], [0.0, 10.68, 10.06], [-4.32, 6.12, 12.2], [-2.16, 7.66, 12.17], [-2.16, 9.16, 14.35], [-4.32, 10.69, 14.35], [4.32, 12.22, 16.51], [-2.16, 7.64, 16.51], [-2.16, 9.16, 18.67], [-4.32, 10.69, 18.67], [4.32, 12.22, 20.83], [-2.16, 7.64, 20.83], [-2.16, 9.16, 22.99], [-4.32, 10.69, 22.99], [4.32, 12.18, 25.17], [-2.14, 7.6, 25.12], [-2.1, 9.18, 27.23], [-4.34, 10.57, 27.15], [-4.36, 6.52, 28.91], [-2.21, 7.87, 29.48], [-0.01, 12.68, 8.37], [-2.17, 13.96, 7.59], [-2.16, 15.25, 9.93], [0.0, 16.79, 10.06], [-4.32, 12.23, 12.2], [-2.16, 13.77, 12.17], [-2.16, 15.27, 14.35], [4.32, 4.58, 14.35], [-4.32, 12.22, 16.51], [-2.16, 13.75, 16.51], [-2.16, 15.27, 18.67], [4.32, 4.58, 18.67], [-4.32, 12.22, 20.83], [-2.16, 13.75, 20.83], [-2.16, 15.27, 22.99], [4.32, 4.58, 22.99], [-4.34, 12.25, 25.11], [-2.16, 13.73, 25.12], [-2.13, 15.2, 27.31], [4.34, 4.56, 27.28], [-4.28, 12.5, 28.84], [-2.17, 13.82, 29.53], [-4.33, 12.68, 8.37], [2.15, 1.74, 7.59], [2.16, 3.03, 9.93], [4.32, 4.57, 10.06], [0.0, 0.01, 12.2], [2.16, 1.55, 12.17], [2.16, 3.05, 14.35], [0.0, 4.58, 14.35], [0.0, 0.0, 16.51], [-6.48, 13.75, 16.51], [2.16, 3.05, 18.67], [0.0, 4.58, 18.67], [0.0, 0.0, 20.83], [-6.48, 13.75, 20.83], [2.16, 3.05, 22.99], [0.0, 4.58, 22.99], [-0.01, 0.04, 25.1], [2.14, 1.58, 25.17], [2.07, 3.14, 27.34], [-0.05, 4.67, 27.55], [0.02, 0.37, 28.95], [2.25, 1.63, 29.5], [4.31, 6.57, 8.37], [2.15, 7.85, 7.59], [2.16, 9.14, 9.93], [4.32, 10.68, 10.06], [0.0, 6.12, 12.2], [2.16, 7.66, 12.17], [2.16, 9.16, 14.35], [-0.0, 10.69, 14.35], [0.0, 6.11, 16.51], [2.16, 7.64, 16.51], [2.16, 9.16, 18.67], [-0.0, 10.69, 18.67], [0.0, 6.11, 20.83], [2.16, 7.64, 20.83], [2.16, 9.16, 22.99], [-0.0, 10.69, 22.99], [-0.01, 6.04, 25.24], [2.14, 7.6, 25.13], [2.09, 9.1, 27.3], [0.03, 10.74, 27.43], [-0.18, 6.23, 29.87], [2.04, 7.75, 29.59], [-4.33, 6.57, 8.37], [2.15, 13.96, 7.59], [2.16, 15.25, 9.93], [-4.32, 10.68, 10.06], [0.0, 12.23, 12.2], [2.16, 13.77, 12.17], [2.16, 15.27, 14.35], [-0.0, 16.8, 14.35], [0.0, 12.22, 16.51], [2.16, 13.75, 16.51], [2.16, 15.27, 18.67], [-0.0, 16.8, 18.67], [0.0, 12.22, 20.83], [2.16, 13.75, 20.83], [2.16, 15.27, 22.99], [-0.0, 16.8, 22.99], [0.0, 12.19, 25.19], [2.15, 13.71, 25.12], [2.1, 15.22, 27.26], [-0.03, 16.78, 27.21], [0.16, 12.25, 29.68], [2.17, 14.0, 29.55], [-0.01, 0.46, 8.37], [6.47, 7.85, 7.59], [6.48, 9.14, 9.93], [0.0, 4.57, 10.06], [4.32, 6.12, 12.2], [6.48, 7.66, 12.17], [6.48, 9.16, 14.35], [4.32, 10.69, 14.35], [4.32, 6.11, 16.51], [6.48, 7.64, 16.51], [6.48, 9.16, 18.67], [4.32, 10.69, 18.67], [4.32, 6.11, 20.83], [6.48, 7.64, 20.83], [6.48, 9.16, 22.99], [4.32, 10.69, 22.99], [4.34, 6.12, 25.13], [6.48, 7.68, 25.18], [-2.11, 3.02, 27.43], [4.3, 10.58, 27.3], [4.33, 6.54, 28.96], [6.52, 7.77, 29.75], [0.07, 13.51, 48.41], [6.86, 6.24, 48.15], [-2.03, 16.34, 48.32], [-5.88, 13.9, 48.14], [0.09, 15.62, 47.99], [-4.2, 12.62, 47.97], [-2.34, 11.43, 48.11], [2.22, 5.95, 47.8], [2.03, 12.89, 47.84], [0.19, 17.95, 47.79], [-1.12, 12.76, 46.77], [-5.25, 11.56, 46.54], [5.7, 5.95, 46.46], [-3.24, 13.66, 46.46], [-2.86, 15.88, 46.38], [1.54, 9.82, 46.49], [3.61, 4.02, 46.24], [-0.73, 14.97, 46.16], [0.91, 11.98, 46.22], [3.49, 6.28, 46.15], [0.15, 8.96, 44.9], [-4.03, 12.39, 44.76], [-1.81, 11.8, 44.82], [1.95, 14.89, 44.64], [2.3, 3.47, 44.56], [6.64, 6.53, 44.54], [-5.99, 13.44, 44.49], [-2.21, 16.53, 44.33], [0.0, 15.93, 44.35], [4.47, 7.2, 44.24], [1.08, 9.8, 43.01], [3.7, 4.15, 42.96], [-3.33, 13.34, 42.96], [0.99, 12.13, 42.85], [-1.2, 12.46, 42.79], [3.08, 6.32, 42.79], [-0.78, 14.62, 42.73], [-1.07, 10.14, 42.62], [-7.4, 10.68, 42.61], [-2.94, 15.49, 42.57], [-4.27, 10.4, 41.34], [2.48, 3.28, 41.25], [2.33, 10.14, 41.26], [-1.87, 16.78, 41.12], [-4.17, 12.64, 41.03], [0.15, 15.7, 41.02], [2.16, 14.62, 40.93], [-2.02, 12.09, 40.79], [-2.19, 9.79, 40.8], [-4.07, 14.89, 40.71], [3.24, 6.74, 39.48], [-0.94, 14.61, 39.44], [1.37, 12.08, 39.43], [1.08, 16.77, 39.32], [1.5, 9.77, 39.26], [-2.79, 15.91, 39.26], [-0.69, 10.1, 39.21], [-5.01, 11.94, 39.1], [5.24, 5.86, 39.09], [-0.78, 12.43, 39.04], [-4.18, 15.04, 37.81], [0.28, 15.47, 37.72], [2.5, 5.69, 37.73], [-2.35, 11.85, 37.6], [6.63, 6.53, 37.5], [2.31, 12.64, 37.5], [-1.67, 16.49, 37.4], [2.12, 10.43, 37.27], [-4.3, 12.87, 37.28], [0.16, 13.29, 37.18], [-3.27, 15.89, 35.93], [-0.6, 10.24, 35.89], [0.99, 16.41, 35.9], [5.3, 6.03, 35.78], [3.12, 6.34, 35.72], [-1.25, 12.43, 35.72], [-5.1, 11.56, 35.71], [3.19, 4.02, 35.52], [-3.06, 13.7, 35.59], [1.4, 9.38, 35.49], [0.06, 13.39, 34.16], [6.8, 6.36, 34.15], [-1.98, 16.28, 34.24], [-6.14, 13.67, 34.04], [0.13, 15.73, 33.89], [-4.15, 12.53, 33.87], [-2.13, 11.56, 33.86], [2.31, 5.97, 33.7], [2.2, 12.89, 33.79], [0.26, 17.94, 33.56], [-1.17, 13.01, 32.44], [-5.38, 11.47, 32.34], [5.68, 5.95, 32.4], [-3.14, 13.84, 32.59], [-2.81, 15.89, 32.26], [1.58, 9.74, 32.18], [3.66, 4.13, 32.18], [-0.72, 15.09, 32.06], [0.34, 11.53, 31.43], [3.67, 6.32, 32.13], [0.07, 4.35, 48.41], [-1.78, 9.29, 48.15], [-2.03, 7.17, 48.32], [2.76, 10.85, 48.14], [0.09, 6.46, 47.99], [4.45, 9.57, 47.97], [6.3, 8.38, 48.11], [2.22, 15.11, 47.8], [2.03, 3.72, 47.84], [0.19, 8.78, 47.79], [-1.12, 3.6, 46.77], [3.39, 8.51, 46.54], [-2.94, 9.01, 46.46], [5.4, 10.6, 46.46], [-2.86, 6.71, 46.38], [-7.1, 12.88, 46.49], [3.61, 13.18, 46.24], [-0.73, 5.8, 46.16], [0.91, 2.81, 46.22], [-5.15, 9.34, 46.15], [-8.49, 12.01, 44.9], [4.61, 9.33, 44.76], [-1.81, 2.64, 44.82], [1.95, 5.73, 44.64], [2.3, 12.63, 44.56], [-2.01, 9.59, 44.54], [2.65, 10.39, 44.49], [-2.21, 7.36, 44.33], [0.0, 6.77, 44.35], [-4.17, 10.25, 44.24], [-7.56, 12.85, 43.01], [-4.94, 7.2, 42.96], [5.31, 10.29, 42.96], [0.99, 2.96, 42.85], [-1.2, 3.29, 42.79], [-5.56, 9.38, 42.79], [-0.78, 5.46, 42.73], [7.57, 7.09, 42.62], [1.24, 7.62, 42.61], [-2.94, 6.32, 42.57], [4.37, 7.34, 41.34], [2.48, 12.44, 41.25], [-6.31, 13.2, 41.26], [-1.87, 7.61, 41.12], [4.47, 9.59, 41.03], [0.15, 6.53, 41.02], [2.16, 5.45, 40.93], [-2.02, 2.92, 40.79], [6.45, 6.73, 40.8], [4.57, 11.83, 40.71], [-5.4, 9.8, 39.48], [-0.94, 5.44, 39.44], [1.37, 2.92, 39.43], [1.08, 7.61, 39.32], [-7.14, 12.83, 39.26], [-2.79, 6.74, 39.26], [7.95, 7.04, 39.21], [3.63, 8.89, 39.1], [-3.4, 8.91, 39.09], [-0.78, 3.27, 39.04], [4.46, 11.99, 37.81], [0.28, 6.3, 37.72], [-6.14, 8.74, 37.73], [6.29, 8.8, 37.6], [-2.01, 9.59, 37.5], [2.31, 3.48, 37.5], [-1.67, 7.33, 37.4], [-6.52, 13.48, 37.27], [4.34, 9.82, 37.28], [0.16, 4.13, 37.18], [-3.21, 6.73, 35.93], [-0.6, 1.11, 35.89], [0.95, 7.23, 35.83], [-3.31, 9.05, 35.78], [-5.5, 9.42, 35.75], [-1.24, 3.29, 35.72], [3.51, 8.55, 35.67], [3.25, 13.19, 35.56], [-3.08, 4.56, 35.57], [-7.25, 12.42, 35.54], [-0.06, 4.41, 34.2], [-1.85, 9.41, 34.13], [-1.94, 7.08, 34.15], [2.33, 10.7, 33.91], [0.2, 6.56, 33.84], [4.53, 9.59, 33.84], [6.46, 8.53, 33.86], [-6.34, 9.04, 33.76], [2.16, 3.66, 33.59], [0.26, 8.8, 33.46], [-1.09, 3.72, 32.42], [3.28, 8.45, 32.5], [-3.16, 9.05, 32.54], [-3.06, 4.7, 32.44], [-2.95, 6.79, 32.27], [-7.06, 12.87, 32.33], [3.63, 13.18, 32.31], [-0.45, 5.79, 31.67], [0.7, 2.58, 32.24], [-5.11, 9.36, 32.09]], "relaxed_positions_A": [[-0.01, 6.57, 8.37], [-2.17, 7.85, 7.59], [-2.16, 9.14, 9.93], [0.0, 10.68, 10.06], [-4.32, 6.12, 12.2], [-2.16, 7.66, 12.17], [-2.16, 9.16, 14.35], [-4.32, 10.69, 14.35], [4.32, 12.22, 16.51], [-2.16, 7.64, 16.51], [-2.16, 9.16, 18.67], [-4.32, 10.69, 18.67], [4.32, 12.22, 20.83], [-2.16, 7.64, 20.83], [-2.16, 9.16, 22.99], [-4.32, 10.69, 22.99], [4.32, 12.19, 25.17], [-2.14, 7.6, 25.12], [-2.1, 9.18, 27.22], [-4.33, 10.58, 27.18], [-4.39, 6.56, 28.96], [-2.24, 7.92, 29.51], [-0.01, 12.68, 8.37], [-2.17, 13.96, 7.59], [-2.16, 15.25, 9.93], [0.0, 16.79, 10.06], [-4.32, 12.23, 12.2], [-2.16, 13.77, 12.17], [-2.16, 15.27, 14.35], [4.32, 4.58, 14.35], [-4.32, 12.22, 16.51], [-2.16, 13.75, 16.51], [-2.16, 15.27, 18.67], [4.32, 4.58, 18.67], [-4.32, 12.22, 20.83], [-2.16, 13.75, 20.83], [-2.16, 15.27, 22.99], [4.32, 4.58, 22.99], [-4.35, 12.25, 25.12], [-2.16, 13.72, 25.11], [-2.14, 15.19, 27.28], [4.33, 4.55, 27.28], [-4.28, 12.54, 28.84], [-2.18, 13.89, 29.54], [-4.33, 12.68, 8.37], [2.15, 1.74, 7.59], [2.16, 3.03, 9.93], [4.32, 4.57, 10.06], [0.0, 0.01, 12.2], [2.16, 1.55, 12.17], [2.16, 3.05, 14.35], [0.0, 4.58, 14.35], [0.0, 0.0, 16.51], [-6.48, 13.75, 16.51], [2.16, 3.05, 18.67], [0.0, 4.58, 18.67], [0.0, 0.0, 20.83], [-6.48, 13.75, 20.83], [2.16, 3.05, 22.99], [0.0, 4.58, 22.99], [-0.02, 0.05, 25.1], [2.14, 1.58, 25.17], [2.06, 3.16, 27.31], [-0.06, 4.7, 27.58], [-0.01, 0.4, 28.89], [2.23, 1.66, 29.48], [4.31, 6.57, 8.37], [2.15, 7.85, 7.59], [2.16, 9.14, 9.93], [4.32, 10.68, 10.06], [0.0, 6.12, 12.2], [2.16, 7.66, 12.17], [2.16, 9.16, 14.35], [0.0, 10.69, 14.35], [0.0, 6.11, 16.51], [2.16, 7.64, 16.51], [2.16, 9.16, 18.67], [0.0, 10.69, 18.67], [0.0, 6.11, 20.83], [2.16, 7.64, 20.83], [2.16, 9.16, 22.99], [0.0, 10.69, 22.99], [-0.01, 6.04, 25.24], [2.13, 7.6, 25.14], [2.09, 9.1, 27.3], [0.02, 10.75, 27.47], [-0.19, 6.29, 29.91], [2.05, 7.75, 29.62], [-4.33, 6.57, 8.37], [2.15, 13.96, 7.59], [2.16, 15.25, 9.93], [-4.32, 10.68, 10.06], [0.0, 12.23, 12.2], [2.16, 13.77, 12.17], [2.16, 15.27, 14.35], [0.0, 16.8, 14.35], [0.0, 12.22, 16.51], [2.16, 13.75, 16.51], [2.16, 15.27, 18.67], [0.0, 16.8, 18.67], [0.0, 12.22, 20.83], [2.16, 13.75, 20.83], [2.16, 15.27, 22.99], [0.0, 16.8, 22.99], [0.0, 12.17, 25.2], [2.15, 13.71, 25.12], [2.11, 15.23, 27.26], [-0.03, 16.77, 27.2], [0.15, 12.3, 29.71], [2.14, 14.06, 29.59], [-0.01, 0.46, 8.37], [6.47, 7.85, 7.59], [6.48, 9.14, 9.93], [0.0, 4.57, 10.06], [4.32, 6.12, 12.2], [6.48, 7.66, 12.17], [6.48, 9.16, 14.35], [4.32, 10.69, 14.35], [4.32, 6.11, 16.51], [6.48, 7.64, 16.51], [6.48, 9.16, 18.67], [4.32, 10.69, 18.67], [4.32, 6.11, 20.83], [6.48, 7.64, 20.83], [6.48, 9.16, 22.99], [4.32, 10.69, 22.99], [4.33, 6.13, 25.13], [6.47, 7.68, 25.18], [-2.11, 3.04, 27.41], [4.29, 10.6, 27.34], [4.34, 6.54, 28.97], [6.51, 7.81, 29.76], [0.08, 13.51, 48.35], [6.87, 6.24, 48.09], [-2.02, 16.34, 48.27], [-5.87, 13.91, 48.09], [0.1, 15.63, 47.94], [-4.19, 12.63, 47.92], [-2.33, 11.44, 48.06], [2.22, 5.95, 47.75], [2.04, 12.89, 47.79], [0.2, 17.95, 47.74], [-1.11, 12.77, 46.72], [-5.24, 11.57, 46.49], [5.71, 5.96, 46.41], [-3.23, 13.66, 46.41], [-2.85, 15.88, 46.33], [1.55, 9.83, 46.44], [3.62, 4.02, 46.19], [-0.72, 14.97, 46.1], [0.92, 11.98, 46.17], [3.5, 6.29, 46.1], [0.16, 8.96, 44.85], [-4.02, 12.39, 44.7], [-1.8, 11.81, 44.77], [1.96, 14.9, 44.59], [2.31, 3.47, 44.51], [6.64, 6.54, 44.49], [-5.98, 13.45, 44.43], [-2.2, 16.53, 44.27], [0.01, 15.94, 44.3], [4.48, 7.2, 44.19], [1.09, 9.8, 42.95], [3.71, 4.15, 42.91], [-3.32, 13.35, 42.9], [1.0, 12.13, 42.79], [-1.19, 12.46, 42.74], [3.09, 6.32, 42.74], [-0.77, 14.62, 42.68], [-1.06, 10.15, 42.57], [-7.39, 10.68, 42.56], [-2.94, 15.49, 42.52], [-4.26, 10.4, 41.29], [2.49, 3.28, 41.19], [2.34, 10.15, 41.21], [-1.86, 16.78, 41.07], [-4.16, 12.65, 40.97], [0.16, 15.7, 40.97], [2.17, 14.62, 40.88], [-2.01, 12.09, 40.74], [-2.18, 9.79, 40.75], [-4.06, 14.89, 40.66], [3.25, 6.75, 39.43], [-0.93, 14.61, 39.38], [1.38, 12.09, 39.38], [1.09, 16.78, 39.27], [1.51, 9.78, 39.21], [-2.78, 15.91, 39.21], [-0.68, 10.1, 39.15], [-5.0, 11.95, 39.04], [5.25, 5.86, 39.03], [-0.77, 12.44, 38.99], [-4.17, 15.05, 37.76], [0.29, 15.47, 37.66], [2.51, 5.69, 37.68], [-2.34, 11.85, 37.54], [6.64, 6.54, 37.45], [2.32, 12.65, 37.44], [-1.66, 16.5, 37.35], [2.13, 10.43, 37.21], [-4.29, 12.87, 37.23], [0.17, 13.3, 37.13], [-3.26, 15.89, 35.9], [-0.6, 10.24, 35.86], [1.01, 16.4, 35.86], [5.31, 6.03, 35.75], [3.13, 6.34, 35.7], [-1.24, 12.43, 35.7], [-5.1, 11.56, 35.67], [3.21, 4.04, 35.51], [-3.06, 13.7, 35.56], [1.41, 9.38, 35.46], [0.08, 13.4, 34.16], [6.82, 6.35, 34.14], [-1.96, 16.29, 34.23], [-6.13, 13.67, 34.04], [0.15, 15.73, 33.89], [-4.14, 12.56, 33.87], [-2.14, 11.57, 33.86], [2.3, 5.96, 33.71], [2.21, 12.89, 33.75], [0.28, 17.93, 33.56], [-1.16, 13.0, 32.47], [-5.36, 11.49, 32.36], [5.69, 5.94, 32.4], [-3.12, 13.84, 32.61], [-2.79, 15.88, 32.28], [1.6, 9.73, 32.2], [3.68, 4.14, 32.22], [-0.73, 15.08, 32.09], [0.35, 11.57, 31.45], [3.69, 6.31, 32.16], [0.08, 4.35, 48.35], [-1.77, 9.3, 48.09], [-2.02, 7.17, 48.27], [2.77, 10.85, 48.09], [0.1, 6.46, 47.94], [4.46, 9.57, 47.92], [6.31, 8.38, 48.06], [2.22, 15.12, 47.75], [2.04, 3.73, 47.79], [0.2, 8.79, 47.74], [-1.11, 3.6, 46.72], [3.4, 8.51, 46.49], [-2.93, 9.01, 46.41], [5.41, 10.61, 46.41], [-2.85, 6.72, 46.33], [-7.09, 12.88, 46.44], [3.62, 13.19, 46.19], [-0.72, 5.81, 46.1], [0.92, 2.82, 46.17], [-5.14, 9.34, 46.1], [-8.48, 12.01, 44.85], [4.62, 9.34, 44.7], [-1.8, 2.64, 44.77], [1.96, 5.73, 44.59], [2.31, 12.64, 44.51], [-2.0, 9.59, 44.49], [2.66, 10.39, 44.43], [-2.2, 7.37, 44.27], [0.01, 6.77, 44.3], [-4.16, 10.26, 44.19], [-7.55, 12.86, 42.95], [-4.93, 7.21, 42.91], [5.32, 10.29, 42.9], [1.0, 2.97, 42.79], [-1.19, 3.29, 42.74], [-5.55, 9.38, 42.74], [-0.77, 5.46, 42.68], [7.58, 7.09, 42.57], [1.25, 7.62, 42.56], [-2.94, 6.33, 42.52], [4.38, 7.35, 41.29], [2.49, 12.45, 41.19], [-6.3, 13.2, 41.21], [-1.86, 7.62, 41.07], [4.48, 9.59, 40.97], [0.16, 6.54, 40.97], [2.17, 5.46, 40.88], [-2.01, 2.93, 40.74], [6.46, 6.74, 40.75], [4.58, 11.83, 40.66], [-5.39, 9.8, 39.43], [-0.93, 5.45, 39.38], [1.38, 2.92, 39.38], [1.09, 7.61, 39.27], [-7.13, 12.83, 39.21], [-2.78, 6.75, 39.21], [7.96, 7.05, 39.15], [3.64, 8.89, 39.04], [-3.39, 8.92, 39.03], [-0.77, 3.27, 38.99], [4.47, 11.99, 37.76], [0.29, 6.31, 37.66], [-6.13, 8.75, 37.68], [6.3, 8.8, 37.54], [-2.0, 9.59, 37.45], [2.32, 3.48, 37.44], [-1.66, 7.33, 37.35], [-6.51, 13.49, 37.21], [4.35, 9.82, 37.23], [0.17, 4.13, 37.13], [-3.21, 6.74, 35.91], [-0.61, 1.1, 35.86], [0.98, 7.24, 35.8], [-3.31, 9.05, 35.76], [-5.49, 9.42, 35.72], [-1.24, 3.29, 35.69], [3.51, 8.56, 35.64], [3.26, 13.2, 35.53], [-3.08, 4.56, 35.55], [-7.24, 12.41, 35.52], [-0.06, 4.42, 34.18], [-1.83, 9.41, 34.14], [-1.92, 7.09, 34.17], [2.35, 10.7, 33.9], [0.2, 6.56, 33.85], [4.54, 9.59, 33.84], [6.48, 8.53, 33.85], [-6.34, 9.03, 33.73], [2.15, 3.67, 33.6], [0.27, 8.79, 33.47], [-1.07, 3.73, 32.44], [3.29, 8.44, 32.52], [-3.14, 9.02, 32.57], [-3.04, 4.7, 32.47], [-2.92, 6.78, 32.31], [-7.05, 12.88, 32.34], [3.64, 13.19, 32.28], [-0.5, 5.83, 31.71], [0.72, 2.59, 32.26], [-5.07, 9.37, 32.1]], "largest_force_eV_per_A": 0.048}, "notes_on_the_results": {"known_limit": "Where our DFT code holds a lanthanide's 4f shell in the core, it uses pslibrary's PAW files with an added f projector. That projector was set by agreement with VASP, so a repeat in VASP isn't wholly independent. Our DFT code often warns that a k-mesh, which is shifted off Γ, lacks the crystal's symmetry. For 107 bulk crystals with that warning, the HSE06 gaps were within 0.1 eV of VASP's. Its effect on the slabs is untested. ", "warnings": ["In the slab of Lu₂O₃, the elements' potentials have shifted from the bulk's by amounts that differ by 0.30 eV, and their mean places its edges."]}, "run_times": ["structure search with the learned potential PET-MAD and D3 (332 atoms): 1,078 s on 16 vCPUs (AMD EPYC).", "r²SCAN+rVV10 potentials and edges of a bulk crystal in our DFT code (2 atoms): 4 s on 16 vCPUs (AMD EPYC).", "HSE06 band edges of a bulk crystal in our DFT code (2 atoms): 8 s on 16 vCPUs (AMD EPYC).", "r²SCAN+rVV10 potentials and edges of a bulk crystal in our DFT code (40 atoms): 13 s on 16 vCPUs (AMD EPYC).", "HSE06 band edges of a bulk crystal in our DFT code (40 atoms): 102 s on 60 vCPUs (AMD EPYC).", "r²SCAN+rVV10 relaxation of a slab in our DFT code, 4 runs (332 atoms): 7,078 to 8,585 s each on 60 vCPUs (AMD EPYC, Intel Xeon).", "r²SCAN+rVV10 single point of a slab in our DFT code, 2 runs (332 atoms): 2,320 to 2,398 s each on 60 vCPUs (AMD EPYC).", "r²SCAN+rVV10 relaxation of a slab in our DFT code (132 atoms): 188 s on 16 vCPUs (AMD EPYC).", "r²SCAN+rVV10 single point of a slab in our DFT code (132 atoms): 197 s on 16 vCPUs (Intel Xeon).", "r²SCAN+rVV10 relaxation of a slab in our DFT code, 2 runs (200 atoms): 2,445 to 2,608 s each on 16 vCPUs (AMD EPYC).", "r²SCAN+rVV10 single point of a slab in our DFT code, 2 runs (200 atoms): 799 s each on 16 vCPUs (AMD EPYC)."]}